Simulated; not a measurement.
{"reaction": "Cu(hfac)(vtms) + OH → Cu(Si(CH2)(CH3)2(CHCH2))(hfac) + H2O", "what": "Abstraction in the gas: OH takes H from C.", "abbreviations": {"vtms": "vinyltrimethylsilane, SiC5H12", "hfac": "hexafluoroacetylacetonate, C5HO2F6"}, "about": "One reaction of two uncharged molecules in the gas. The first is a precursor for atomic layer or chemical vapour deposition, a fragment of one or the product of its earlier exchanges, and the other a co-reactant, etchant, by-product or radical that it may meet. Such reactions run where doses overlap, and are only analogues of those on a surface. The reaction was listed by rule, so the same pair may react faster in another way, and its molecules may never have been made. Each is taken as a monomer, though some, such as BH3 and many of Al's, dimerise. Formulas show which atoms are joined, and no multiple bonds.", "method": {"program": "PySCF 2.15.1, in Gaussian basis sets with density fitting. Elements beyond Kr have scalar-relativistic core potentials, and lighter ones no relativity.", "search": "The learned potential OrbMol-v2 searched each molecule's shapes, conformers and spins. It sought the path from random guesses with the bonds half made, and by drawing the free molecules together, and followed each saddle down on both sides. Isomers of one complex are taken to interconvert freely.", "structures": "The lowest few forms of each molecule and the lowest path's saddles were relaxed in ωB97X-D3(BJ), in def2-TZVP with def2-SVP on C and H. So were that path's intermediates, and the reactants' complex and the deepest one where the potential binds them by over 34 kJ/mol, in one whole spin. That functional also gave the harmonic vibrations (by finite differences), the dipoles, the Mayer bond orders and the Hirshfeld charges, whose free atoms are spherical, spin-restricted Hartree–Fock ones.", "energies": "Single points on those structures in def2-TZVPD, with no counterpoise correction. ωB97M-V is the main method, and each molecule has the spin that is lowest in it. Open shells are unrestricted, and so is a singlet saddle, pair's complex or molecule with a partly filled d shell, where ωB97X-D3(BJ) finds that lower. Those states were tested for stability only in that functional, from which the others start. The d⁰ molecules of Cr, Ru and Os were tested too, unless a doubt says otherwise, but are taken as open shells only where all four functionals prefer that by 8 kJ/mol or more, since exact exchange favours it. Other singlet molecules are restricted and untested. r²SCAN has no exact exchange, and usually puts barriers too low. Spin–orbit coupling is left out, but for the levels of free O, OH and halogen atoms, which are from separate first-order PBE0 runs in our DFT code.", "thermal_terms": "Ideal gases at 1 bar, of rigid rotors with unscaled harmonic vibrations, each in one conformer. The entropy of modes under about 100 cm⁻¹ is damped by Grimme's formula. All the methods share these terms.", "rates": "Transition-state theory from the free reactants over each saddle, with Eckart's tunnelling. That is in series with their meeting, as hard spheres 5 Å across, and with the products' parting, by detailed balance with such a meeting (or for a single product, with its falling apart at kT/h). They're forward rates, in the limit of high pressure, with any complex in a steady state. An error of 10 kJ/mol changes one eightfold at 300 °C. The shared entropies' error can be tenfold too, and isn't in the spread."}, "known_errors": ["Against measurements on small molecules, ωB97M-V missed three of our five marks. Its reaction enthalpies are off by 7 kJ/mol on average (8%) in 27 cases with no transition metal, which passed, and by 20 (24%) in 14 with one, which missed. Its 16 rates of abstraction are off threefold on average, which passed. Its 12 other rates are off twentyfold, and their changes between like cases by 106%, which missed. The worst are its only two of transition metals: Ti(NMe2)4 with NH3 is ten million times too slow, for no known reason, and Fe(CO)4 with H2, which changes spin, 20,000 times too fast. Its 20 activation energies are off by 7 kJ/mol (42%), which missed. In that order CCSD(T), which lacks that Ti case, is off by 6%, 16%, elevenfold, eightfold and 21%. Four more cases have no calculated rate. Nearly all the rates are of silanes and germanes, and none is of Mo, W, Ru, Rh or Ir, nor of an exchange between centres, a silylation, an addition to an oxo or a transfer of O.", "In 47 random cases with a rate, most of them small, a separate search from other random starts gave one over ten times higher in 1 (2%), by 300,000 times, and over ten times lower in 2.", "DFT refines only the potential's lowest saddle for a stage, unless that fails. "], "molecules": {"Cu(hfac)(vtms)": {"spin": "singlet", "reacting_bonds": ["C–H 1.10 Å, order 0.92"], "charges_e": ["Cu +0.46", "C -0.23"], "dipole_D": 4.08, "symmetry_number": 1}, "OH": {"spin": "doublet", "dipole_D": 1.75, "symmetry_number": 1}, "Cu(Si(CH2)(CH3)2(CHCH2))(hfac)": {"spin": "doublet", "charges_e": ["Cu +0.54"], "dipole_D": 3.84, "symmetry_number": 1}, "H2O": {"spin": "singlet", "reacting_bonds": ["O–H 0.96 Å, order 1.00"], "dipole_D": 2.05, "symmetry_number": 2}}, "reaction_enthalpy_at_298_K_kJ_mol": {"ωB97M-V": -65.6, "PW6B95-D3(BJ)": -70.4, "PBE0-D3(BJ)": -65.4, "r²SCAN-D4": -65.7, "range": "5.0 kJ/mol, 7% of their mean size", "signs": "agree"}, "of_which_zero_point_kJ_mol": 0.7, "reaction_entropy_at_298_K_J_mol_K": 11.8, "ωB97M-V_reaction_free_energy_at_1_bar_kJ_mol": {"100 °C": -70.0, "200 °C": -71.2, "300 °C": -72.5, "400 °C": -73.6}, "paths": [{"whole_spin": "doublet", "tries": 224, "path": "The lowest found. A lower one may exist.", "stages": [{"saddle_between": "the reactants' complex and the products' complex, by descents on the potential, whose saddle is like this one", "imaginary_mode_cm-1": "1372i", "enthalpy_over_the_free_reactants_at_298_K_kJ_mol": {"ωB97M-V": -32.5, "PW6B95-D3(BJ)": -37.0, "PBE0-D3(BJ)": -39.0, "r²SCAN-D4": -44.2, "range": "11.7 kJ/mol, 31% of their mean size", "signs": "agree"}, "of_which_zero_point_kJ_mol": 1.0, "entropy_at_298_K_J_mol_K": -158.2, "parting": ["C–H 1.38 Å, order 0.43"], "forming": ["O–H 1.28 Å, order 0.39"], "other_bonds_between_the_two": ["Cu–O 1.95 Å, order 0.65"], "charge_on_the_first_reactants_atoms_e": 0.2, "spin_on_them": 0.86, "structure_Å": "Cu 0.00 0.00 0.00; C 2.63 -1.55 -0.20; H 2.67 -1.75 -1.28; H 3.47 -0.99 0.22; C 1.60 -1.98 0.55; H 1.63 -1.74 1.62; Si 0.10 -2.92 -0.10; C -0.25 -4.30 1.10; H 0.60 -4.99 1.18; H -0.45 -3.90 2.11; H -1.14 -4.88 0.79; C 0.46 -3.57 -1.81; H 1.34 -4.23 -1.82; H 0.64 -2.75 -2.52; H -0.41 -4.15 -2.18; C -1.33 -1.70 -0.11; H -1.71 -1.44 -1.11; H -2.17 -2.12 0.46; H -1.31 -0.79 0.92; O 1.18 1.57 0.25; C 1.98 1.98 -0.62; C 2.11 1.57 -1.95; H 2.86 2.04 -2.59; C 1.26 0.61 -2.50; O 0.34 -0.04 -1.93; C 1.43 0.23 -3.99; F 0.25 0.30 -4.63; F 1.89 -1.03 -4.09; F 2.29 1.03 -4.64; C 2.94 3.08 -0.09; F 3.71 3.61 -1.05; F 3.75 2.56 0.85; F 2.24 4.08 0.47; O -0.81 0.02 1.77; H -1.36 0.81 1.87"}], "lowest_complexes_found": [{"what": "the reactants' complex", "enthalpy_over_the_free_reactants_at_298_K_kJ_mol": {"ωB97M-V": -141.2, "PW6B95-D3(BJ)": -143.0, "PBE0-D3(BJ)": -136.0, "r²SCAN-D4": -140.8, "range": "7.0 kJ/mol, 5% of their mean size", "signs": "agree"}, "entropy_at_298_K_J_mol_K": -142.2, "parting": ["C–H 1.10 Å, order 0.91"], "forming": ["O–H 2.46 Å, order 0.00"], "other_bonds_between_the_two": ["Cu–O 1.81 Å, order 0.98"], "charge_on_the_first_reactants_atoms_e": 0.34, "spin_on_them": 0.84}]}], "rates": {"°C": [100, 200, 300, 400], "log10_rate_constant_cm3_per_molecule_and_s": {"ωB97M-V": [-10.2, -10.9, -11.4, -11.7], "PW6B95-D3(BJ)": [-9.7, -10.4, -11.0, -11.3], "PBE0-D3(BJ)": [-9.5, -10.2, -10.8, -11.2], "r²SCAN-D4": [-9.3, -9.7, -10.3, -10.8], "range": [0.9, 1.2, 1.1, 0.9]}, "ωB97M-V_log10_chance_per_collision": [-0.9, -1.7, -2.2, -2.5], "ωB97M-V_limited_at_300_°C_by": "a saddle", "ωB97M-V_tunnelling_factor_at_the_highest_saddle": [1.0, 1.0, 1.0, 1.0]}, "doubts": ["Some of these results are doubtful; see the notes after them."], "notes_on_the_results": {"doubts": ["Its highest saddle lies below the free reactants in electronic energy, where transition-state theory overstates the rate. No barrier was sought on the way into the complex before it."]}, "run_times": ["search over shapes, conformers and spins, with the learned potential OrbMol-v2, 2 runs (32 to 33 atoms): 151 to 184 s each on 16 vCPUs (AMD EPYC).", "ωB97X-D3(BJ) relaxations and vibrations, and single points in four functionals, in PySCF, 2 runs (32 to 33 atoms): 8,057 to 17,682 s each on 32 vCPUs (AMD EPYC, Intel Xeon).", "search over shapes, conformers and spins, with the learned potential OrbMol-v2, 2 runs (2 to 3 atoms): 9 to 13 s each on 4 vCPUs (Intel Xeon).", "ωB97X-D3(BJ) relaxations and vibrations, and single points in four functionals, in PySCF, 2 runs (2 to 3 atoms): 7 to 18 s each on 4 vCPUs (AMD EPYC).", "search for a reaction's path, with the learned potential OrbMol-v2, 2 runs (35 atoms): 863 to 1,828 s each on 16 vCPUs (AMD EPYC, Intel Xeon).", "ωB97X-D3(BJ) saddle search and vibrations, and single points in four functionals, in PySCF (35 atoms): 23,739 s on 32 vCPUs (AMD EPYC).", "ωB97X-D3(BJ) relaxation of a complex, its vibrations, and single points in four functionals, in PySCF (35 atoms): 24,152 s on 32 vCPUs (AMD EPYC)."]}